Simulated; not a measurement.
{"title": "Native point defects in Al5W", "crystal": {"formula": "Al5W", "structure": "space group P6_322", "space group": "P6_322 (182)", "r²SCAN conventional cell's edges in Å, and its angles": [4.869, 4.869, 8.834, 90.0, 90.0, 120.0]}, "method": "Plane-wave PAW DFT in our DFT code, in a periodic cell of 216 sites, at the perfect crystal's lattice at 0 K, with no spin–orbit coupling or zero-point energy. The learned potential PET-MAD proposed the starting structures, and gives none of the values. Structures and vibrations are r²SCAN's, without spin, with 0.25 eV of Gaussian smearing and k-points about 0.25 Å⁻¹ apart. Energies are single points on an interpolated mesh that is three times as fine, extrapolated from 0.15 eV of smearing to none, each with a search for lower electronic and magnetic states at 0.36 Å⁻¹. PBEsol and RPBE take those structures, scaled to their own volumes of the crystal. The smooth cutoff's middle is 360 eV in r²SCAN and 360 eV in the others. Each energy is corrected to zero pressure, by r²SCAN's stress and bulk modulus. The vibrations of 5 higher forms were run separately, in 85 minutes on an H100, and aren't among its listed runs.", "lab_check": "This method missed its lab check. The main method differed from the measured values of 12 energies of vacancies' formation and migration by 12% on average; 5 elements' activation energies of self-diffusion by 3% on average; 5 elements' diffusion coefficients at high temperatures by a factor of 6.9 on average (all too low); 7 tracers' activation energies in compounds by 27% on average (5 too high); and 4 tracers' diffusion coefficients in compounds by a factor of 110 on average (all too low). Those are in Al, Co, Cu, Mo, MoSi2, Ni2Si, Ni3Al, NiAl, TiAl and W, and we found no firm value for Ru, Rh or Ir. Only the compounds' tracers were outside our limits. Compounds were taken as exactly stoichiometric, though a slight excess of one element can move their energies by more than these misses.", "our_tests": "In r²SCAN, in five or six crystals of high symmetry, cells of over twice the size moved 24 single defects' formation energies by 2% on average (0.13 eV at most), and 10 vacancies' barriers by 2% (0.08 eV). One of those cells' 9 searches for an interstitial missed its lowest form, by 0.2 eV. Denser k-points moved such energies by under 1% on average, and prefactors by up to threefold. A second search, on another potential, repeated 20 of 20 defects' barriers, and VASP's single points differed on 13 by under 1% on average (0.04 eV at most). A search can still miss a lower form or route. ", "about": "Defects are dilute and in equilibrium, which a real film may be far from at 400 °C or less. All methods take their entropies from r²SCAN's classical harmonic vibrations, with any under 1.0 THz raised to that, and with an even thermal expansion to first order. Electrons' and spins' entropies are left out. A compound's formation energies are effective ones: the slope of the Arrhenius plot of a defect's number at 300 °C, at a fixed composition, which is about zero for the defect that holds an excess. An excess of either element is held in solution, though a real crystal may shed it as another phase. Lengths are in Å, volumes in Å³, charges in e and moments in μB. Directions have three indices. Bader charges are rough, and are left out where the program found their basins unstable.", "search": "Each unlike site's vacancy or antisite was shaken, and an extra atom was tried in the holes and as dumbbells. DFT relaxed the lowest few of each. A compound's vacancy may fall lower by taking in an atom of the other element, which isn't sought here.", "supercell": [[7.3038, -12.6506, 0.0], [-7.3038, -12.6506, 0.0], [0.0, 0.0, -17.6674]], "perfect crystal, in r²SCAN": {"Al": {}, "W": {}}, "sets of far-apart defects that keep the composition, eV": {"the vacancies of one formula unit": {"r²SCAN": 9.36, "PBEsol": 9.27, "RPBE": 8.25}, "one antisite of each kind": {"r²SCAN": 3.26, "PBEsol": 3.01, "RPBE": 2.94}, "Al's vacancy and interstitial": {"r²SCAN": 6.16, "PBEsol": 5.93, "RPBE": 5.61}}, "defects": [{"defect": "Al vacancy", "stoichiometric": {"effective formation energy, eV": {"r²SCAN": 1.46, "PBEsol": 1.43, "RPBE": 1.29}, "log10 of its share of the sites at 400 °C": {"r²SCAN": -10.1, "PBEsol": -9.9, "RPBE": -8.8}}, "0.2 at.% more Al": {"effective formation energy, eV": {"r²SCAN": 1.7, "PBEsol": 1.68, "RPBE": 1.5}, "log10 of its share of the sites at 400 °C": {"r²SCAN": -11.4, "PBEsol": -11.2, "RPBE": -9.9}}, "0.2 at.% more W": {"effective formation energy, eV": {"r²SCAN": 1.16, "PBEsol": 1.18, "RPBE": 1.01}, "log10 of its share of the sites at 400 °C": {"r²SCAN": -8.5, "PBEsol": -8.6, "RPBE": -7.4}}, "r²SCAN relaxation volume": -3.9, "in r²SCAN": {"parts": [{"part": "Al vacancy", "site's multiplicity and symmetry": "6, .2.", "neighbours": {"Al": "2 at 2.62, 2 at 2.64, 2 at 2.66, 2 at 2.69, 2 at 2.83", "W": "2 at 2.83"}, "neighbours in the perfect cell": {"W": "2 at 2.74", "Al": "2 at 2.74, 2 at 2.75, 4 at 2.79, 2 at 2.84"}}]}, "structure": {"elements, in order": "Al179W36", "positions": [[-0.0012, -16.865, -2.2206], [0.0154, -16.783, -6.7303], [-0.0043, -14.0541, -2.1985], [2.3413, -15.4356, -6.6798], [-0.8284, -15.4509, -4.4125], [1.6226, -16.854, -4.4321], [3.1066, -16.8117, -8.8546], [-1.5051, -14.1494, -8.8127], [1.6103, -14.0608, -4.403], [0.0654, -16.8115, -10.9367], [0.0028, -16.8673, -15.4466], [0.0693, -14.1234, -10.9877], [2.4386, -15.4645, -15.4689], [0.82, -15.4473, 0.0], [-0.7997, -15.4555, -13.2352], [1.641, -16.8765, -13.2547], [3.2316, -16.8668, -0.0056], [-1.6153, -14.0686, 0.0056], [1.6255, -14.0694, -13.2644], [-2.4415, -12.647, -2.2082], [-2.4363, -12.6537, -6.6323], [-2.4373, -9.8354, -2.2064], [-0.0034, -11.2451, -6.6201], [-1.6064, -11.2511, -8.8243], [-3.2624, -11.2276, -4.4163], [-0.8082, -12.6361, -4.4001], [0.7896, -12.7522, -8.8114], [-4.0453, -9.8587, -8.833], [-0.8236, -9.847, -4.4147], [-2.4005, -12.6795, -11.0106], [-2.426, -12.6501, -15.4445], [-2.429, -9.851, -11.0357], [0.0004, -11.2499, -15.4509], [-1.6145, -11.2292, 0.0038], [-3.2407, -11.2392, -13.2365], [-0.7778, -12.678, -13.2193], [0.7957, -12.6497, 0.0029], [-4.0494, -9.8522, 0.0019], [-0.815, -9.8655, -13.2449], [-4.8723, -8.429, -2.2104], [-4.8739, -8.427, -6.6317], [2.4318, -18.2663, -2.214], [-2.4424, -7.0201, -6.6297], [-4.0595, -6.9954, -8.8402], [1.61, -19.6568, -4.4217], [-3.233, -8.4269, -4.4176], [-1.6437, -8.4341, -8.8316], [0.7997, -18.2773, -8.8331], [-3.2593, -5.6301, -4.4256], [-4.8651, -8.436, -11.0387], [-4.866, -8.4332, -15.4556], [2.4295, -18.2633, -11.0446], [-2.4315, -7.0291, -15.4587], [-4.0485, -7.0106, -0.0026], [1.6214, -19.6664, -13.2506], [-3.2223, -8.4406, -13.2469], [-1.6394, -8.4314, 0.0007], [0.8197, -18.2828, -0.0022], [-3.254, -5.6337, -13.2471], [2.4342, -12.6445, -2.2095], [2.4167, -12.6613, -6.6332], [2.4332, -9.8356, -2.208], [4.8601, -11.2482, -6.6288], [3.2398, -11.2561, -8.8337], [1.6075, -11.2343, -4.4196], [4.0672, -12.645, -4.4204], [5.6357, -12.665, -8.8405], [0.8216, -9.8856, -8.8268], [4.0459, -9.8551, -4.4153], [2.4344, -12.6712, -11.0342], [2.4402, -12.648, -15.4581], [2.4364, -9.8488, -11.0386], [4.8734, -11.2445, -15.4594], [3.2567, -11.2269, 0.0], [1.6231, -11.234, -13.2469], [4.0747, -12.6587, -13.2479], [5.6646, -12.6512, -0.003], [0.8192, -9.8538, 0.003], [4.05, -9.8575, -13.252], [-0.0009, -8.4286, -2.2094], [-0.0021, -8.4344, -6.63], [-0.0038, -5.6176, -2.213], [2.4304, -7.0248, -6.6274], [0.8134, -7.0143, -8.8335], [-0.8277, -7.0094, -4.4219], [1.6385, -8.4296, -4.416], [3.2221, -8.4398, -8.8328], [-1.6382, -5.6266, -8.8345], [1.6093, -5.6343, -4.4197], [0.0055, -8.4427, -11.0336], [0.0033, -8.4361, -15.4553], [-0.0005, -5.6232, -11.04], [2.4395, -7.028, -15.4563], [0.8231, -7.0116, 0.0004], [-0.816, -7.017, -13.2491], [1.6475, -8.4354, -13.2477], [3.2303, -8.4316, -0.0012], [-1.6136, -5.6349, -0.0038], [1.6182, -5.6394, -13.2467], [-2.4383, -4.2092, -2.2229], [-2.4767, -4.2019, -6.6569], [4.8649, -14.0584, -2.2165], [-0.013, -2.8123, -6.6317], [-1.6368, -2.7998, -8.8433], [4.0171, -15.4463, -4.4482], [-0.8092, -4.2094, -4.4308], [0.7885, -4.2158, -8.8343], [3.169, -14.1258, -8.8559], [-0.8324, -1.4218, -4.4225], [-2.4365, -4.2196, -11.0353], [-2.4279, -4.2211, -15.4593], [4.8708, -14.0589, -11.0473], [0.0048, -2.8117, -15.461], [-1.6136, -2.796, -0.0038], [4.0685, -15.4517, -13.2672], [-0.7884, -4.2223, -13.2511], [0.7964, -4.2162, -0.0018], [3.2549, -14.0695, -0.0029], [-0.8121, -1.4198, -13.2528], [4.8709, -8.4303, -2.2117], [4.8652, -8.4362, -6.6253], [-2.4286, -18.2686, -2.2117], [-0.0059, -19.657, -6.6303], [-1.6185, -19.6708, -8.8337], [4.0481, -7.0102, -4.4152], [-0.796, -21.0717, -4.424], [0.7894, -21.0747, -8.8334], [3.2654, -5.6369, -8.834], [-0.8073, -18.2652, -4.4478], [4.8693, -8.4384, -11.0421], [4.8715, -8.4308, -15.4557], [-2.4129, -18.2673, -11.037], [0.001, -19.6713, -15.4556], [-1.6126, -19.6607, 0.0], [4.0609, -7.0084, -13.2434], [-0.7911, -21.0836, -13.2521], [0.7944, -21.0792, 0.0011], [3.2592, -5.6349, -0.0011], [-0.8068, -18.2655, -13.2195], [2.4336, -4.214, -2.2118], [2.4306, -4.2146, -6.6287], [-4.8714, -14.0542, -2.2087], [-2.4238, -15.4615, -6.6228], [-4.0285, -15.4471, -8.8273], [1.6052, -2.7942, -4.4205], [-3.2347, -16.8629, -4.4167], [-1.6211, -16.8798, -8.8342], [0.8215, -1.4237, -8.8358], [-3.2518, -14.0687, -4.4203], [2.4427, -4.2176, -11.0358], [2.4404, -4.2174, -15.4569], [-4.8584, -14.059, -11.0377], [-2.4273, -15.461, -15.4534], [-4.047, -15.4453, 0.0027], [1.6224, -2.7965, -13.2498], [-3.2206, -16.8678, -13.2457], [-1.6355, -16.8653, 0.0023], [0.8218, -1.4188, -0.0007], [-3.2461, -14.0714, -13.2419], [-0.0035, 0.0016, -2.212], [-0.0106, 0.0002, -6.6338], [-0.0021, -22.4857, -2.2111], [-4.8697, -11.2458, -6.6274], [-6.4812, -11.2364, -8.8339], [6.4787, -11.2246, -4.4196], [-5.6688, -12.649, -4.4183], [-4.0537, -12.6658, -8.8329], [5.6876, -9.8632, -8.8346], [-5.6928, -9.852, -4.4207], [0.0006, -0.0021, -11.0374], [0.0051, 0.0017, -15.4579], [0.0051, -22.4919, -11.04], [-4.8628, -11.2458, -15.4544], [-6.4835, -11.2267, -0.0003], [6.4884, -11.2296, -13.2513], [-5.6564, -12.6551, -13.2454], [-4.0731, -12.6487, 0.0039], [5.6907, -9.8521, 0.0013], [-5.6839, -9.8572, -13.2477], [-0.0318, -14.0046, -6.5456], [2.4337, -15.4581, -2.2091], [0.0036, -14.0552, -15.4584], [2.4951, -15.4629, -11.1215], [-2.4388, -9.8309, -6.6198], [-0.0008, -11.2385, -2.203], [-2.4315, -9.8407, -15.4575], [0.0081, -11.2529, -11.0345], [2.4251, -18.2626, -6.6285], [-2.4364, -7.0239, -2.209], [2.4396, -18.2757, -15.4639], [-2.4307, -7.034, -11.0455], [2.4333, -9.8352, -6.6209], [4.8703, -11.2418, -2.2056], [2.4369, -9.8372, -15.4616], [4.8737, -11.244, -11.0465], [-0.0067, -5.6212, -6.6262], [2.4341, -7.0237, -2.2076], [0.0063, -5.6243, -15.4622], [2.4377, -7.0286, -11.0406], [4.8583, -14.0532, -6.6329], [-0.0026, -2.8093, -2.2099], [4.8754, -14.0537, -15.4644], [0.0094, -2.8106, -11.0476], [-2.4551, -18.281, -6.6135], [-0.0016, -19.6747, -2.2116], [-2.4302, -18.2727, -15.4557], [0.0036, -19.7003, -11.0538], [-4.8763, -14.0559, -6.622], [-2.4393, -15.4589, -2.2033], [-4.8645, -14.0557, -15.4584], [-2.4209, -15.465, -11.0391], [-0.0019, -22.4875, -6.6267], [-4.8737, -11.2405, -2.2052], [0.0043, -22.4882, -15.4597], [-4.8645, -11.2502, -11.0411]]}}, {"defect": "Al vacancy", "stoichiometric": {"effective formation energy, eV": {"r²SCAN": 1.71, "PBEsol": 1.68, "RPBE": 1.49}, "log10 of its share of the sites at 400 °C": {"r²SCAN": -12.5, "PBEsol": -12.4, "RPBE": -10.9}}, "0.2 at.% more Al": {"effective formation energy, eV": {"r²SCAN": 1.95, "PBEsol": 1.93, "RPBE": 1.7}, "log10 of its share of the sites at 400 °C": {"r²SCAN": -13.9, "PBEsol": -13.7, "RPBE": -12.1}}, "0.2 at.% more W": {"effective formation energy, eV": {"r²SCAN": 1.41, "PBEsol": 1.43, "RPBE": 1.21}, "log10 of its share of the sites at 400 °C": {"r²SCAN": -10.9, "PBEsol": -11.1, "RPBE": -9.5}}, "r²SCAN relaxation volume": -3.1, "in r²SCAN": {"parts": [{"part": "Al vacancy", "site's multiplicity and symmetry": "2, 3.2", "neighbours": {"Al": "6 at 2.65, 3 at 2.73", "W": "3 at 2.92"}, "neighbours in the perfect cell": {"Al": "6 at 2.75, 3 at 2.81", "W": "3 at 2.81"}}]}}, {"defect": "Al vacancy", "stoichiometric": {"effective formation energy, eV": {"r²SCAN": 1.88, "PBEsol": 1.82, "RPBE": 1.65}, "log10 of its share of the sites at 400 °C": {"r²SCAN": -13.6, "PBEsol": -13.2, "RPBE": -11.9}}, "0.2 at.% more Al": {"effective formation energy, eV": {"r²SCAN": 2.13, "PBEsol": 2.07, "RPBE": 1.87}, "log10 of its share of the sites at 400 °C": {"r²SCAN": -14.9, "PBEsol": -14.5, "RPBE": -13.0}}, "0.2 at.% more W": {"effective formation energy, eV": {"r²SCAN": 1.58, "PBEsol": 1.56, "RPBE": 1.38}, "log10 of its share of the sites at 400 °C": {"r²SCAN": -12.0, "PBEsol": -11.9, "RPBE": -10.5}}, "r²SCAN relaxation volume": -3.4, "in r²SCAN": {"parts": [{"part": "Al vacancy", "site's multiplicity and symmetry": "2, 3.2", "neighbours": {"Al": "6 at 2.65, 3 at 2.71", "W": "3 at 2.92"}, "neighbours in the perfect cell": {"Al": "6 at 2.74, 3 at 2.81", "W": "3 at 2.81"}}]}}, {"defect": "W vacancy", "stoichiometric": {"effective formation energy, eV": {"r²SCAN": 2.05, "PBEsol": 2.1, "RPBE": 1.82}, "log10 of its share of the sites at 400 °C": {"r²SCAN": -15.0, "PBEsol": -15.0, "RPBE": -13.3}}, "0.2 at.% more Al": {"effective formation energy, eV": {"r²SCAN": 0.83, "PBEsol": 0.87, "RPBE": 0.74}, "log10 of its share of the sites at 400 °C": {"r²SCAN": -8.3, "PBEsol": -8.5, "RPBE": -7.6}}, "0.2 at.% more W": {"effective formation energy, eV": {"r²SCAN": 3.56, "PBEsol": 3.38, "RPBE": 3.2}, "log10 of its share of the sites at 400 °C": {"r²SCAN": -23.0, "PBEsol": -21.7, "RPBE": -20.3}}, "r²SCAN relaxation volume": 1.6, "in r²SCAN": {"parts": [{"part": "W vacancy", "neighbours": {"Al": "6 at 2.71, 6 at 2.85"}, "neighbours in the perfect cell": {"Al": "6 at 2.74, 6 at 2.81"}}]}, "structure": {"elements, in order": "Al180W35", "positions": [[-0.0066, -16.8583, -2.2038], [0.0, -16.9086, -6.6251], [0.0001, -14.0561, -2.2436], [2.4731, -15.4839, -6.6252], [0.8278, -15.4056, -8.8201], [-0.8277, -15.4054, -4.4303], [1.6206, -16.8181, -4.4294], [3.2269, -16.8787, -8.8503], [-1.5826, -14.0986, -8.8203], [1.5825, -14.0984, -4.4304], [0.0065, -16.8582, -11.0467], [0.0, -16.8666, -15.459], [-0.0002, -14.0562, -11.0069], [2.4325, -15.4606, -15.4589], [0.8204, -15.4421, -0.0006], [-0.8206, -15.4421, -13.2499], [1.6409, -16.8701, -13.255], [3.2289, -16.8675, 0.004], [-1.6104, -14.0738, -0.0006], [1.6103, -14.0738, -13.2499], [-2.4233, -12.6494, -2.2037], [-2.4704, -12.63, -6.625], [-2.4404, -9.8343, -2.1994], [0.0001, -11.2008, -6.6252], [-1.5818, -11.2721, -8.821], [-3.2627, -11.2094, -4.4053], [-0.7547, -12.6645, -4.4301], [0.7547, -12.6647, -8.8201], [-4.0391, -9.8688, -8.8347], [-0.8308, -9.8503, -4.4002], [-2.4301, -12.661, -11.0466], [-2.434, -12.6509, -15.459], [-2.4292, -9.8486, -11.0399], [-0.0001, -11.2473, -15.4589], [-1.6165, -11.228, 0.0046], [-3.2505, -11.2308, -13.2486], [-0.7902, -12.6527, -13.2499], [0.7899, -12.6527, -0.0005], [-4.0508, -9.8541, 0.0018], [-0.8203, -9.8541, -13.2545], [-4.8718, -8.4275, -2.2081], [-4.8705, -8.4344, -6.6252], [2.4293, -18.2638, -2.2106], [-2.4369, -7.0294, -6.6253], [-4.0463, -7.0234, -8.8332], [1.6068, -19.6478, -4.4158], [-3.2363, -8.4262, -4.4173], [-1.6388, -8.4478, -8.8324], [0.8338, -18.3052, -8.8451], [-3.2661, -5.6291, -4.4181], [-4.8652, -8.4391, -11.0424], [-4.8684, -8.4332, -15.459], [2.4359, -18.2805, -11.0511], [-2.4367, -7.0292, -15.4589], [-4.0506, -7.0079, -0.0021], [1.6136, -19.6653, -13.2523], [-3.2252, -8.4376, -13.2484], [-1.6436, -8.4324, 0.0021], [0.8216, -18.2839, -0.0019], [-3.2554, -5.6407, -13.2526], [2.4299, -12.6609, -2.2036], [2.471, -12.6295, -6.6255], [2.4292, -9.8486, -2.2106], [4.8733, -11.2426, -6.6252], [3.2626, -11.2092, -8.8455], [1.5817, -11.2721, -4.4292], [4.0967, -12.6541, -4.4051], [5.646, -12.652, -8.8347], [0.8306, -9.8504, -8.8502], [4.039, -9.8688, -4.4158], [2.4232, -12.6494, -11.0469], [2.4338, -12.651, -15.4589], [2.4403, -9.8342, -11.0511], [4.8681, -11.2456, -15.4589], [3.2504, -11.2308, -0.0019], [1.6163, -11.228, -13.2551], [4.072, -12.6539, -13.2486], [5.6644, -12.6491, 0.0019], [0.8202, -9.8542, 0.0041], [4.0507, -9.8541, -13.2523], [0.0006, -8.4308, -2.2012], [0.0, -8.432, -6.6252], [0.0, -5.6225, -2.2084], [2.4368, -7.0295, -6.6252], [0.8258, -7.0107, -8.8313], [-0.8258, -7.0107, -4.4191], [1.6388, -8.4478, -4.418], [3.2362, -8.4261, -8.8331], [-1.6152, -5.6436, -8.8314], [1.6151, -5.6436, -4.419], [-0.0007, -8.4308, -11.0492], [0.0, -8.4329, -15.459], [-0.0001, -5.6225, -11.042], [2.4366, -7.0293, -15.4589], [0.8224, -7.0105, 0.0032], [-0.8225, -7.0105, -13.2536], [1.6435, -8.4324, -13.2526], [3.2251, -8.4377, -0.002], [-1.6133, -5.6407, 0.0031], [1.6132, -5.6406, -13.2536], [-2.4324, -4.2188, -2.2012], [-2.433, -4.2178, -6.6253], [4.8765, -14.0537, -2.1993], [0.0, -2.8087, -6.6253], [-1.6275, -2.7906, -8.8324], [4.0579, -15.4397, -4.4001], [-0.7893, -4.2132, -4.4191], [0.7892, -4.2132, -8.8315], [3.2022, -14.0784, -8.8212], [-0.8098, -1.4179, -4.4173], [-2.432, -4.2178, -11.0492], [-2.434, -4.2172, -15.4589], [4.8584, -14.0563, -11.0399], [-0.0001, -2.8089, -15.459], [-1.6118, -2.7941, 0.0021], [4.049, -15.4468, -13.2544], [-0.791, -4.2163, -13.2536], [0.7909, -4.2162, 0.0031], [3.2574, -14.0703, 0.0046], [-0.8255, -1.4218, -13.2485], [4.8651, -8.4391, -2.208], [4.8704, -8.4344, -6.6252], [-2.436, -18.2806, -2.1993], [-0.0001, -19.6834, -6.6252], [-1.607, -19.6478, -8.8346], [4.0462, -7.0235, -4.4171], [-0.7982, -21.0917, -4.412], [0.7982, -21.0917, -8.8384], [3.2661, -5.6289, -8.8324], [-0.8339, -18.3052, -4.4052], [4.8717, -8.4274, -11.0423], [4.8683, -8.4332, -15.4589], [-2.4294, -18.2638, -11.0398], [0.0, -19.6775, -15.4589], [-1.6137, -19.6653, 0.0019], [4.0505, -7.0079, -13.2484], [-0.7915, -21.0832, -13.2509], [0.7914, -21.0832, 0.0004], [3.2554, -5.6408, 0.0021], [-0.8217, -18.2839, -13.2486], [2.4319, -4.2178, -2.2012], [2.433, -4.2178, -6.6253], [-4.8585, -14.0563, -2.2107], [-2.4732, -15.4841, -6.6252], [-4.0579, -15.4396, -8.8504], [1.6274, -2.7906, -4.4181], [-3.2269, -16.8787, -4.4001], [-1.6204, -16.8183, -8.821], [0.8097, -1.4179, -8.8334], [-3.2022, -14.0786, -4.4294], [2.4322, -4.2188, -11.0493], [2.4339, -4.2172, -15.459], [-4.8766, -14.0537, -11.0512], [-2.4326, -15.4606, -15.459], [-4.0491, -15.4469, 0.0039], [1.6117, -2.7941, -13.2527], [-3.229, -16.8675, -13.2545], [-1.641, -16.8701, 0.0046], [0.8254, -1.4219, -0.0021], [-3.2575, -14.0703, -13.2551], [0.0068, -0.0008, -2.2081], [0.0, 0.0014, -6.6253], [0.0, -22.4899, -2.2064], [-4.8733, -11.2425, -6.6253], [-6.4922, -11.2297, -8.8385], [6.492, -11.2298, -4.4121], [-5.646, -12.6519, -4.4159], [-4.097, -12.6539, -8.8452], [5.6937, -9.847, -8.8384], [-5.6938, -9.8471, -4.4121], [-0.0068, -0.0008, -11.0425], [0.0, -0.0009, -15.459], [-0.0001, -22.4899, -11.0441], [-4.8682, -11.2455, -15.459], [-6.4812, -11.2281, 0.0004], [6.4812, -11.228, -13.2509], [-5.6645, -12.6491, -13.2525], [-4.0721, -12.6539, -0.002], [5.6899, -9.8573, 0.0004], [-5.6899, -9.8573, -13.2509], [2.4504, -15.4656, -2.1894], [-0.0001, -14.0562, -15.4589], [2.4456, -15.4734, -11.061], [-2.4377, -9.8466, -6.6213], [-0.0046, -11.2294, -2.1893], [-2.4368, -9.8393, -15.4586], [0.0045, -11.2294, -11.0611], [2.4267, -18.2722, -6.6292], [-2.4364, -7.0267, -2.2102], [2.4334, -18.2748, -15.4592], [-2.4344, -7.0303, -11.0403], [2.4377, -9.8467, -6.6292], [4.8667, -11.2479, -2.2061], [2.4367, -9.8394, -15.4592], [4.8653, -11.2457, -11.0444], [-0.0001, -5.6226, -6.6253], [2.4343, -7.0304, -2.2101], [0.0, -5.6225, -15.459], [2.4363, -7.0267, -11.0402], [4.8644, -14.0499, -6.6212], [0.0022, -2.8104, -2.2102], [4.8702, -14.0543, -15.4585], [-0.0023, -2.8104, -11.0404], [-2.4269, -18.2722, -6.6211], [-0.0013, -19.675, -2.206], [-2.4335, -18.2749, -15.4585], [0.0012, -19.6749, -11.0443], [-4.8645, -14.0499, -6.6294], [-2.4457, -15.4735, -2.1894], [-4.8703, -14.0543, -15.4594], [-2.4505, -15.4657, -11.061], [-0.0001, -22.49, -6.6252], [-4.8653, -11.2456, -2.2061], [0.0, -22.4899, -15.459], [-4.8667, -11.248, -11.0445]]}}, {"defect": "Al on W's site", "stoichiometric": {"effective formation energy, eV": {"r²SCAN": 1.47, "PBEsol": 1.48, "RPBE": 1.29}, "log10 of its share of the sites at 400 °C": {"r²SCAN": -10.8, "PBEsol": -10.4, "RPBE": -9.5}}, "0.2 at.% more Al": {"effective formation energy, eV": {"r²SCAN": 0.0, "PBEsol": 0.0, "RPBE": 0.0}, "log10 of its share of the sites at 400 °C": {"r²SCAN": -2.7, "PBEsol": -2.7, "RPBE": -2.7}}, "0.2 at.% more W": {"effective formation energy, eV": {"r²SCAN": 3.27, "PBEsol": 3.02, "RPBE": 2.96}, "log10 of its share of the sites at 400 °C": {"r²SCAN": -20.4, "PBEsol": -18.5, "RPBE": -18.0}}, "r²SCAN relaxation volume": 6.2, "in r²SCAN": {"parts": [{"part": "Al on W's site", "neighbours": {"Al": "6 at 2.77, 3 at 2.87, 3 at 2.89"}}]}, "structure": {"elements, in order": "Al181W35", "positions": [[-0.0015, -16.8696, -2.1793], [0.0002, -16.9503, -6.625], [0.0, -14.0563, -2.2134], [2.489, -15.493, -6.6251], [0.8389, -15.4441, -8.8759], [-0.8388, -15.4441, -4.3745], [1.6278, -16.8358, -4.4131], [3.2365, -16.8855, -8.8573], [-1.6216, -14.0885, -8.8762], [1.6215, -14.089, -4.3745], [0.0014, -16.8694, -11.0711], [-0.0001, -16.8687, -15.4589], [-0.0001, -14.0562, -11.0373], [2.4349, -15.4621, -15.4589], [0.8231, -15.4422, 0.0095], [-0.8233, -15.4421, -13.2599], [1.6454, -16.8701, -13.2606], [3.2278, -16.8688, 0.0065], [-1.6118, -14.0763, 0.0094], [1.6117, -14.0762, -13.2599], [-2.4355, -12.6484, -2.1794], [-2.5061, -12.609, -6.625], [-2.4409, -9.8323, -2.196], [0.0003, -11.1823, -6.6253], [-1.5933, -11.2568, -8.8373], [-3.2672, -11.2027, -4.3965], [-0.7823, -12.6359, -4.3747], [0.7828, -12.6355, -8.8762], [-4.0409, -9.8668, -8.8362], [-0.8319, -9.8389, -4.3931], [-2.4372, -12.6508, -11.0712], [-2.4357, -12.6501, -15.459], [-2.4312, -9.8428, -11.0452], [-0.0001, -11.2445, -15.459], [-1.6143, -11.2243, 0.0101], [-3.2556, -11.2248, -13.2553], [-0.7887, -12.6503, -13.2599], [0.7886, -12.6505, 0.0094], [-4.0505, -9.856, 0.0041], [-0.8218, -9.8545, -13.257], [-4.8723, -8.4299, -2.2035], [-4.8692, -8.4338, -6.6252], [2.4333, -18.2685, -2.2053], [-2.4387, -7.0305, -6.6253], [-4.0458, -7.0202, -8.8336], [1.6077, -19.6505, -4.4142], [-3.2333, -8.4274, -4.4169], [-1.6409, -8.4444, -8.8325], [0.8375, -18.3125, -8.8539], [-3.2643, -5.6327, -4.4181], [-4.8674, -8.4383, -11.047], [-4.8687, -8.4334, -15.459], [2.4376, -18.2821, -11.0545], [-2.4357, -7.0288, -15.459], [-4.0474, -7.0098, 0.0009], [1.6123, -19.6641, -13.2546], [-3.2251, -8.434, -13.2514], [-1.6433, -8.4319, 0.0032], [0.8243, -18.2914, 0.0047], [-3.2546, -5.641, -13.2538], [2.4371, -12.6511, -2.1794], [2.5065, -12.6091, -6.6252], [2.4312, -9.8431, -2.2054], [4.8824, -11.2375, -6.6253], [3.2675, -11.2027, -8.8542], [1.5936, -11.2571, -4.4132], [4.1051, -12.6534, -4.3964], [5.6487, -12.6511, -8.8362], [0.8322, -9.8386, -8.8574], [4.0411, -9.8671, -4.4143], [2.4356, -12.6482, -11.0712], [2.4355, -12.6501, -15.459], [2.441, -9.8321, -11.0547], [4.8705, -11.2443, -15.459], [3.2554, -11.225, 0.0046], [1.6141, -11.2241, -13.2607], [4.0796, -12.6525, -13.2552], [5.6628, -12.6488, 0.0042], [0.8216, -9.8547, 0.0064], [4.0503, -9.8558, -13.2547], [0.0028, -8.428, -2.1951], [0.0002, -8.4232, -6.6253], [0.0001, -5.6226, -2.2056], [2.4391, -7.0306, -6.6252], [0.8263, -7.0076, -8.8339], [-0.826, -7.0077, -4.4167], [1.6412, -8.4447, -4.4182], [3.2336, -8.4272, -8.8337], [-1.6125, -5.6453, -8.8339], [1.6129, -5.6455, -4.4166], [-0.0028, -8.4277, -11.0555], [-0.0001, -8.432, -15.459], [0.0, -5.6224, -11.045], [2.4356, -7.0288, -15.459], [0.8247, -7.0087, 0.0046], [-0.8249, -7.0085, -13.2551], [1.6432, -8.4317, -13.2538], [3.225, -8.4342, 0.0008], [-1.6128, -5.6439, 0.0046], [1.6126, -5.6437, -13.2552], [-2.4308, -4.2224, -2.195], [-2.4252, -4.2221, -6.6252], [4.8787, -14.0544, -2.1958], [0.0002, -2.8063, -6.6253], [-1.6234, -2.7902, -8.8324], [4.0687, -15.4443, -4.393], [-0.7863, -4.2145, -4.4167], [0.7866, -4.2143, -8.8339], [3.2211, -14.0758, -8.8372], [-0.8121, -1.4198, -4.4168], [-2.4282, -4.2174, -11.0554], [-2.4332, -4.2178, -15.4589], [4.8643, -14.0573, -11.0451], [-0.0001, -2.8101, -15.459], [-1.6113, -2.7949, 0.0033], [4.0494, -15.4454, -13.2568], [-0.7881, -4.2152, -13.2551], [0.7879, -4.2153, 0.0046], [3.2597, -14.0744, 0.0102], [-0.8225, -1.4237, -13.2513], [4.8675, -8.4386, -2.2035], [4.8697, -8.4339, -6.6252], [-2.4375, -18.2824, -2.1959], [0.0002, -19.6937, -6.6252], [-1.6075, -19.6504, -8.8361], [4.046, -7.0205, -4.4168], [-0.7955, -21.0942, -4.4093], [0.7957, -21.094, -8.8412], [3.2646, -5.6326, -8.8324], [-0.8373, -18.3127, -4.3963], [4.8724, -8.4297, -11.047], [4.8684, -8.4334, -15.459], [-2.4333, -18.2683, -11.0451], [-0.0001, -19.6803, -15.4589], [-1.6124, -19.6643, 0.0042], [4.0472, -7.0097, -13.2513], [-0.7915, -21.0849, -13.2522], [0.7914, -21.085, 0.0017], [3.2545, -5.6412, 0.0033], [-0.8244, -18.2913, -13.2552], [2.4281, -4.2176, -2.195], [2.4257, -4.2221, -6.6252], [-4.8643, -14.0575, -2.2054], [-2.4886, -15.4931, -6.6251], [-4.0685, -15.4443, -8.8574], [1.6236, -2.7903, -4.4181], [-3.2362, -16.8857, -4.393], [-1.6275, -16.8356, -8.8372], [0.8124, -1.4197, -8.8337], [-3.2208, -14.0761, -4.4131], [2.4308, -4.2221, -11.0555], [2.433, -4.2178, -15.459], [-4.8787, -14.0541, -11.0546], [-2.4352, -15.4622, -15.4589], [-4.0497, -15.4456, 0.0065], [1.6111, -2.7947, -13.2538], [-3.228, -16.8686, -13.257], [-1.6456, -16.8704, 0.0102], [0.8222, -1.4239, 0.0008], [-3.2599, -14.0743, -13.2607], [0.0051, 0.0007, -2.2035], [0.0003, 0.0003, -6.6253], [0.0001, -22.4901, -2.2049], [-4.882, -11.2374, -6.6253], [-6.4927, -11.2262, -8.8412], [6.493, -11.2263, -4.4093], [-5.6484, -12.6513, -4.4144], [-4.1048, -12.6531, -8.8541], [5.6973, -9.8481, -8.8412], [-5.697, -9.8483, -4.4093], [-0.005, 0.0009, -11.047], [-0.0001, -0.0008, -15.459], [0.0, -22.4899, -11.0456], [-4.8707, -11.2442, -15.459], [-6.4827, -11.2274, 0.0017], [6.4826, -11.2272, -13.2523], [-5.663, -12.6486, -13.2547], [-4.0798, -12.6527, 0.0046], [5.6913, -9.8567, 0.0017], [-5.6914, -9.8565, -13.2523], [0.0002, -14.0562, -6.6258], [2.4474, -15.4641, -2.186], [-0.0001, -14.0563, -15.4589], [2.4426, -15.4716, -11.0642], [-2.4293, -9.856, -6.6212], [-0.0045, -11.2331, -2.1861], [-2.4368, -9.838, -15.4587], [0.0045, -11.2328, -11.0644], [2.4229, -18.2602, -6.6292], [-2.4362, -7.0263, -2.2108], [2.4346, -18.2756, -15.4592], [-2.4338, -7.0305, -11.0397], [2.4298, -9.856, -6.6294], [4.8685, -11.2453, -2.2039], [2.4365, -9.838, -15.4594], [4.8687, -11.2455, -11.0466], [0.0002, -5.6224, -6.6253], [2.4338, -7.0307, -2.2108], [-0.0001, -5.6226, -15.459], [2.4363, -7.026, -11.0397], [4.8525, -14.0522, -6.6211], [0.0026, -2.8109, -2.2108], [4.8713, -14.0552, -15.4585], [-0.0026, -2.8107, -11.0398], [-2.4225, -18.2603, -6.6211], [0.0003, -19.678, -2.2038], [-2.4349, -18.2757, -15.4586], [-0.0003, -19.6778, -11.0465], [-4.8519, -14.0522, -6.6295], [-2.4428, -15.4719, -2.186], [-4.8716, -14.0552, -15.4594], [-2.4474, -15.4639, -11.0644], [0.0002, -22.4899, -6.6253], [-4.8686, -11.2457, -2.204], [-0.0001, -22.49, -15.459], [-4.8684, -11.245, -11.0467]]}}, {"defect": "W on Al's site", "stoichiometric": {"effective formation energy, eV": {"r²SCAN": 1.79, "PBEsol": 1.53, "RPBE": 1.65}, "log10 of its share of the sites at 400 °C": {"r²SCAN": -12.3, "PBEsol": -10.8, "RPBE": -11.2}}, "0.2 at.% more Al": {"effective formation energy, eV": {"r²SCAN": 3.26, "PBEsol": 3.01, "RPBE": 2.94}, "log10 of its share of the sites at 400 °C": {"r²SCAN": -20.4, "PBEsol": -18.6, "RPBE": -18.0}}, "0.2 at.% more W": {"effective formation energy, eV": {"r²SCAN": -0.01, "PBEsol": -0.01, "RPBE": -0.02}, "log10 of its share of the sites at 400 °C": {"r²SCAN": -2.7, "PBEsol": -2.8, "RPBE": -2.8}}, "r²SCAN relaxation volume": -0.2, "in r²SCAN": {"parts": [{"part": "W on Al's site", "site's multiplicity and symmetry": "2, 3.2", "neighbours": {"Al": "6 at 2.75, 3 at 2.83", "W": "3 at 2.82"}}]}, "structure": {"elements, in order": "Al179W37", "positions": [[0.0003, -16.8674, -6.6732], [-0.0002, -14.0414, -2.2084], [2.4313, -15.4672, -6.6235], [0.8245, -15.4353, -8.8404], [-0.819, -15.4379, -4.4122], [1.6476, -16.8732, -4.412], [3.2261, -16.8677, -8.8331], [-1.6128, -14.0734, -8.833], [1.6306, -14.0559, -4.4324], [0.0, -16.8674, -11.0422], [0.0, -16.8673, -15.4115], [-0.0001, -14.0535, -11.0421], [2.4281, -15.4621, -15.4606], [0.8187, -15.4379, -0.005], [-0.8245, -15.4355, -13.2438], [1.6523, -16.8694, -13.2438], [3.2507, -16.8611, 0.0158], [-1.6309, -14.0558, 0.0158], [1.6128, -14.0733, -13.251], [-2.4398, -12.6404, -2.2096], [-2.4321, -12.648, -6.6254], [-2.4335, -9.8387, -2.2084], [-0.0002, -11.2439, -6.6232], [-1.6126, -11.2276, -8.834], [-3.2561, -11.2256, -4.4193], [-0.791, -12.6495, -4.4214], [0.7928, -12.6488, -8.8322], [-4.0448, -9.8579, -8.8361], [-0.8204, -9.8596, -4.4165], [-2.4347, -12.6502, -11.0404], [-2.4368, -12.6438, -15.453], [-2.4343, -9.8392, -11.0421], [0.0002, -11.244, -15.4609], [-1.6155, -11.2215, 0.0023], [-3.2558, -11.2246, -13.2482], [-0.7928, -12.6488, -13.2519], [0.791, -12.6498, 0.0046], [-4.0459, -9.8577, 0.0025], [-0.8195, -9.8554, -13.2495], [-4.863, -8.4432, -2.2071], [-4.8644, -8.4391, -6.6312], [2.4477, -18.2808, -2.2084], [-2.4336, -7.0285, -6.6232], [-4.0468, -7.0127, -8.8322], [1.6197, -19.6855, -4.4326], [-3.222, -8.4389, -4.419], [-1.6409, -8.4325, -8.8347], [0.8278, -18.2975, -8.8404], [-3.2555, -5.6406, -4.4213], [-4.869, -8.4338, -11.0437], [-4.8658, -8.4329, -15.4587], [2.4369, -18.2743, -11.0421], [-2.4338, -7.0288, -15.4608], [-4.0465, -7.0108, 0.0048], [1.6132, -19.6613, -13.251], [-3.2258, -8.4334, -13.2501], [-1.6451, -8.4313, -0.0001], [0.8289, -18.2912, -0.0048], [-3.254, -5.6397, -13.2518], [2.4397, -12.6406, -2.2074], [2.4369, -12.6438, -6.6311], [2.4336, -9.8387, -2.2085], [4.868, -11.2436, -6.625], [3.2558, -11.2245, -8.836], [1.6156, -11.2214, -4.419], [4.0799, -12.6503, -4.4165], [5.6593, -12.6526, -8.8316], [0.8194, -9.8553, -8.8347], [4.0461, -9.8575, -4.4194], [2.4346, -12.6503, -11.0437], [2.4321, -12.6481, -15.4589], [2.4342, -9.8392, -11.0421], [4.8673, -11.2447, -15.4592], [3.2561, -11.2257, 0.0024], [1.6126, -11.2275, -13.2501], [4.0784, -12.6506, -13.2525], [5.6625, -12.6493, 0.0013], [0.8205, -9.8598, -0.0002], [4.0448, -9.8579, -13.2481], [0.0001, -8.4337, -2.2083], [0.0, -8.4337, -6.6271], [0.0001, -5.6236, -2.2084], [2.4338, -7.0287, -6.6232], [0.8214, -7.0132, -8.8347], [-0.8246, -7.0102, -4.4165], [1.6452, -8.4313, -4.4165], [3.2258, -8.4333, -8.8341], [-1.6133, -5.6402, -8.834], [1.6064, -5.6408, -4.419], [0.0, -8.4338, -11.0421], [0.0, -8.4337, -15.457], [0.0, -5.6229, -11.0421], [2.4336, -7.0285, -15.4609], [0.8248, -7.0102, -0.0002], [-0.8215, -7.0132, -13.2495], [1.6409, -8.4326, -13.2495], [3.222, -8.4391, 0.0022], [-1.6064, -5.6409, 0.0023], [1.6132, -5.6403, -13.2502], [-2.4232, -4.2174, -2.2094], [-2.4337, -4.2203, -6.6252], [4.8728, -14.0542, -2.2084], [-0.0006, -2.813, -6.625], [-1.6127, -2.7933, -8.8317], [4.0482, -15.4501, -4.4111], [-0.79, -4.2178, -4.4193], [0.7889, -4.2186, -8.8362], [3.258, -14.0734, -8.8348], [-0.8195, -1.422, -4.4181], [-2.4343, -4.217, -11.0404], [-2.4276, -4.2184, -15.4529], [4.869, -14.0564, -11.0421], [0.0006, -2.813, -15.4592], [-1.6116, -2.792, -0.0002], [4.0484, -15.443, -13.2494], [-0.789, -4.2187, -13.2481], [0.79, -4.2179, 0.0024], [3.2515, -14.0698, -0.0056], [-0.8241, -1.4232, -13.2527], [4.8631, -8.4433, -2.2096], [4.8658, -8.4328, -6.6255], [-2.4476, -18.2806, -2.2085], [-0.0029, -19.6729, -6.6236], [-1.6133, -19.6612, -8.833], [4.0467, -7.0108, -4.4215], [-0.7967, -21.0816, -4.4114], [0.7906, -21.0858, -8.8348], [3.254, -5.6396, -8.8323], [-0.8289, -18.2912, -4.4123], [4.8689, -8.4339, -11.0404], [4.8643, -8.4391, -15.4529], [-2.4369, -18.2744, -11.0421], [0.0029, -19.6729, -15.4606], [-1.6198, -19.686, 0.0158], [4.0467, -7.0127, -13.2519], [-0.7906, -21.0858, -13.2494], [0.7972, -21.0819, -0.0053], [3.2558, -5.6407, 0.0046], [-0.8278, -18.2974, -13.2439], [2.4234, -4.2173, -2.2072], [2.4274, -4.2184, -6.6314], [-4.8725, -14.0541, -2.2085], [-2.4282, -15.4622, -6.6235], [-4.0486, -15.4429, -8.8348], [1.6116, -2.7919, -4.4166], [-3.2509, -16.861, -4.4326], [-1.6523, -16.8693, -8.8404], [0.824, -1.4232, -8.8315], [-3.2513, -14.0701, -4.4114], [2.4343, -4.217, -11.0437], [2.4336, -4.2203, -15.4588], [-4.869, -14.0563, -11.0421], [-2.4311, -15.4673, -15.4606], [-4.0483, -15.4504, -0.0053], [1.6127, -2.7932, -13.2524], [-3.2262, -16.8677, -13.2511], [-1.6473, -16.8736, -0.005], [0.8197, -1.4223, 0.0014], [-3.2579, -14.0736, -13.2494], [0.0001, 0.0001, -2.2084], [0.0, 0.0, -6.6235], [0.0, -22.4938, -2.2083], [-4.8674, -11.2445, -6.625], [-6.4833, -11.2253, -8.8315], [6.4818, -11.2295, -4.4182], [-5.6624, -12.6491, -4.4182], [-4.0785, -12.6505, -8.8317], [5.6911, -9.8574, -8.8318], [-5.6917, -9.8587, -4.4164], [0.0, 0.0, -11.0422], [0.0, 0.0, -15.4607], [-0.0001, -22.4897, -11.0421], [-4.868, -11.2436, -15.4592], [-6.4818, -11.2297, 0.0014], [6.4832, -11.2254, -13.2527], [-5.6593, -12.6526, -13.2527], [-4.0799, -12.6504, -0.0003], [5.6918, -9.8589, -0.0003], [-5.6912, -9.8574, -13.2524], [0.004, -14.0613, -6.6192], [2.4431, -15.4571, -2.2082], [-0.0039, -14.0614, -15.4648], [2.4318, -15.4634, -11.042], [-2.4314, -9.8368, -6.6299], [0.0, -11.2543, -2.2083], [-2.4309, -9.8378, -15.4544], [0.0, -11.246, -11.042], [2.4283, -18.2739, -6.6193], [-2.4426, -7.0235, -2.2083], [2.4321, -18.2672, -15.4648], [-2.4355, -7.0276, -11.042], [2.4309, -9.8378, -6.6299], [4.8725, -11.2468, -2.2084], [2.4314, -9.8369, -15.4544], [4.8691, -11.2449, -11.0421], [0.0006, -5.6265, -6.6299], [2.4429, -7.0233, -2.2083], [-0.0006, -5.6264, -15.4545], [2.4354, -7.0276, -11.0421], [4.8611, -14.0615, -6.6196], [0.0001, -2.8074, -2.2084], [4.8605, -14.0607, -15.4645], [0.0, -2.8113, -11.0421], [-2.4323, -18.2671, -6.6194], [0.0001, -19.688, -2.2083], [-2.4283, -18.2739, -15.4648], [-0.0001, -19.6754, -11.042], [-4.8605, -14.0605, -6.6197], [-2.4428, -15.457, -2.2082], [-4.8611, -14.0614, -15.4645], [-2.4318, -15.4634, -11.042], [-0.0005, -22.4802, -6.6197], [-4.8724, -11.2468, -2.2084], [0.0005, -22.4802, -15.4645], [-4.8692, -11.2449, -11.0421], [0.0, -16.8677, -2.209]]}}, {"defect": "W on Al's site", "stoichiometric": {"effective formation energy, eV": {"r²SCAN": 1.97, "PBEsol": 1.67, "RPBE": 1.76}, "log10 of its share of the sites at 400 °C": {"r²SCAN": -13.5, "PBEsol": -11.7, "RPBE": -11.9}}, "0.2 at.% more Al": {"effective formation energy, eV": {"r²SCAN": 3.43, "PBEsol": 3.15, "RPBE": 3.05}, "log10 of its share of the sites at 400 °C": {"r²SCAN": -21.6, "PBEsol": -19.5, "RPBE": -18.8}}, "0.2 at.% more W": {"effective formation energy, eV": {"r²SCAN": 0.17, "PBEsol": 0.13, "RPBE": 0.1}, "log10 of its share of the sites at 400 °C": {"r²SCAN": -3.9, "PBEsol": -3.7, "RPBE": -3.5}}, "r²SCAN relaxation volume": 1.7, "in r²SCAN": {"parts": [{"part": "W on Al's site", "site's multiplicity and symmetry": "2, 3.2", "neighbours": {"Al": "6 at 2.72, 3 at 2.82", "W": "3 at 2.77"}}]}}, {"defect": "W on Al's site", "stoichiometric": {"effective formation energy, eV": {"r²SCAN": 2.2, "PBEsol": 1.93, "RPBE": 2.0}, "log10 of its share of the sites at 400 °C": {"r²SCAN": -14.3, "PBEsol": -12.7, "RPBE": -12.8}}, "0.2 at.% more Al": {"effective formation energy, eV": {"r²SCAN": 3.66, "PBEsol": 3.4, "RPBE": 3.29}, "log10 of its share of the sites at 400 °C": {"r²SCAN": -22.4, "PBEsol": -20.4, "RPBE": -19.6}}, "0.2 at.% more W": {"effective formation energy, eV": {"r²SCAN": 0.4, "PBEsol": 0.38, "RPBE": 0.33}, "log10 of its share of the sites at 400 °C": {"r²SCAN": -4.7, "PBEsol": -4.6, "RPBE": -4.3}}, "r²SCAN relaxation volume": 1.6, "in r²SCAN": {"parts": [{"part": "W on Al's site", "site's multiplicity and symmetry": "6, .2.", "neighbours": {"W": "1 at 2.63, 1 at 3.08", "Al": "1 at 2.65, 2 at 2.70, 1 at 2.71, 1 at 2.75, 1 at 2.79, 1 at 2.80, 2 at 2.83, 1 at 2.85"}}]}}, {"defect": "Al interstitial", "stoichiometric": {"effective formation energy, eV": {"r²SCAN": 4.7, "PBEsol": 4.5, "RPBE": 4.32}, "log10 of its share of the sites at 400 °C": {"r²SCAN": -32.3, "PBEsol": -30.7, "RPBE": -29.5}}, "0.2 at.% more Al": {"effective formation energy, eV": {"r²SCAN": 4.46, "PBEsol": 4.25, "RPBE": 4.11}, "log10 of its share of the sites at 400 °C": {"r²SCAN": -30.9, "PBEsol": -29.4, "RPBE": -28.3}}, "0.2 at.% more W": {"effective formation energy, eV": {"r²SCAN": 5.0, "PBEsol": 4.75, "RPBE": 4.6}, "log10 of its share of the sites at 400 °C": {"r²SCAN": -33.9, "PBEsol": -32.0, "RPBE": -30.9}}, "r²SCAN relaxation volume": 21.9, "in r²SCAN": {"parts": [{"part": "Al interstitial", "neighbours": {"Al": "1 at 2.28, 1 at 2.37, 1 at 2.39, 1 at 2.51, 1 at 2.59, 1 at 2.67", "W": "2 at 2.77"}}], "dumbbell": "Al and Al share Al's site, 2.28 Å apart.", "other atoms far off any site, with that distance": [["Al", 1.17]]}, "structure": {"elements, in order": "Al181W36", "positions": [[-0.0274, -16.9004, -2.1913], [0.0018, -16.8819, -6.648], [2.4232, -15.4625, -6.6162], [0.819, -15.4446, -8.833], [-0.8676, -15.5066, -4.4906], [1.6266, -16.8556, -4.4027], [3.2168, -16.8661, -8.8316], [-1.6196, -14.0778, -8.8382], [1.5975, -14.0718, -4.4201], [-0.0094, -16.8696, -11.0288], [-0.0766, -16.9454, -15.3173], [0.0001, -14.0588, -11.0359], [2.4818, -15.452, -15.4284], [0.9075, -15.9943, 0.214], [-0.8234, -15.4264, -13.2398], [1.6504, -16.8639, -13.2358], [3.3304, -16.9309, -0.0223], [-1.5692, -14.0969, -0.0412], [1.5999, -14.0798, -13.2465], [-2.4375, -12.6226, -2.1972], [-2.4438, -12.6547, -6.6387], [-2.4259, -9.8404, -2.2037], [0.0001, -11.2425, -6.6315], [-1.6195, -11.2235, -8.8292], [-3.2621, -11.2245, -4.4234], [-0.7996, -12.619, -4.4549], [0.7829, -12.6506, -8.8337], [-4.0585, -9.8564, -8.8276], [-0.8233, -9.8749, -4.4276], [-2.4438, -12.6465, -11.0287], [-2.4376, -12.6787, -15.4701], [-2.4573, -9.8374, -11.0249], [-0.1776, -11.1654, -15.2529], [-1.5689, -11.2043, 0.0412], [-3.2526, -11.2256, -13.2436], [-0.7997, -12.6822, -13.2126], [1.0499, -11.5872, 0.4058], [-4.0295, -9.8677, -0.0006], [-0.8676, -9.7947, -13.177], [-4.861, -8.4359, -2.2232], [-4.8753, -8.4309, -6.6275], [2.4137, -18.2708, -2.2075], [-2.4524, -7.0232, -6.6345], [-4.0546, -7.0077, -8.8374], [1.6096, -19.6581, -4.421], [-3.226, -8.4326, -4.4199], [-1.6546, -8.4322, -8.8329], [0.8184, -18.2981, -8.8383], [-3.2806, -5.6305, -4.4217], [-4.8808, -8.4304, -11.0379], [-4.8782, -8.4264, -15.4523], [2.4307, -18.272, -11.0426], [-2.4467, -7.0081, -15.4539], [-4.0321, -7.0352, 0.0009], [1.6039, -19.6495, -13.2517], [-3.2454, -8.4165, -13.2426], [-1.6539, -8.4104, -0.0181], [0.81, -18.4902, -0.0035], [-3.2678, -5.6308, -13.2509], [2.4971, -12.5958, -2.2428], [2.4285, -12.6503, -6.6335], [2.4816, -9.8492, -2.2388], [4.866, -11.2473, -6.6353], [3.2508, -11.2256, -8.8387], [1.6001, -11.2216, -4.4207], [4.0925, -12.6477, -4.4354], [5.653, -12.6506, -8.8338], [0.819, -9.8567, -8.8345], [4.0576, -9.8659, -4.44], [2.4285, -12.651, -11.0336], [2.4973, -12.7052, -15.4233], [2.4233, -9.8387, -11.0512], [4.9147, -11.2488, -15.4432], [3.4892, -11.1743, -0.0064], [1.5974, -11.2293, -13.2471], [4.0928, -12.6536, -13.2318], [5.7537, -12.6505, 0.0], [0.9066, -9.3083, -0.2133], [4.0208, -9.8692, -13.2603], [-0.0763, -8.3559, -2.3502], [-0.0094, -8.4317, -6.6388], [-0.0193, -5.5843, -2.2237], [2.4306, -7.0293, -6.625], [0.8183, -7.0032, -8.8294], [-0.859, -6.9719, -4.458], [1.6505, -8.4375, -4.4316], [3.2169, -8.4351, -8.8359], [-1.6191, -5.6406, -8.8332], [1.6039, -5.6517, -4.4159], [0.0018, -8.4194, -11.0197], [-0.0274, -8.4009, -15.4761], [-0.0049, -5.6195, -11.0381], [2.4138, -7.0303, -15.4601], [0.8103, -6.8116, 0.0032], [-0.8299, -6.9942, -13.2455], [1.6267, -8.4455, -13.2649], [3.33, -8.3702, 0.0222], [-1.6071, -5.6275, 0.0013], [1.6096, -5.6431, -13.2466], [-2.4338, -4.1968, -2.2342], [-2.4466, -4.2103, -6.6303], [4.9146, -14.0523, -2.2244], [-0.0026, -2.81, -6.6309], [-1.6177, -2.7914, -8.8311], [4.0207, -15.4321, -4.4073], [-0.7952, -4.1945, -4.4333], [0.783, -4.2159, -8.8345], [3.2508, -14.0757, -8.8287], [-0.8141, -1.4209, -4.4304], [-2.44, -4.2187, -11.0319], [-2.4164, -4.2039, -15.4372], [4.866, -14.054, -11.0321], [0.0182, -2.7963, -15.4424], [-1.5358, -2.8119, 0.0096], [4.0576, -15.4354, -13.2274], [-0.7892, -4.2061, -13.2378], [0.8158, -4.1549, 0.0117], [3.4889, -14.126, 0.0066], [-0.8112, -1.4189, -13.2338], [4.8873, -8.4468, -2.2304], [4.8638, -8.432, -6.6356], [-2.4467, -18.2931, -2.2137], [-0.0049, -19.6818, -6.6295], [-1.619, -19.6607, -8.8344], [4.036, -7.0199, -4.4167], [-0.7892, -21.0952, -4.4299], [0.783, -21.0854, -8.8331], [3.2492, -5.643, -8.8303], [-0.8299, -18.3071, -4.4222], [4.8573, -8.4404, -11.0372], [4.87, -8.4539, -15.4335], [-2.4524, -18.2781, -11.033], [-0.0195, -19.717, -15.4439], [-1.6074, -19.6738, -0.0015], [4.0232, -7.0203, -13.2459], [-0.7952, -21.1066, -13.2343], [0.8159, -21.1466, -0.012], [3.2718, -5.6153, -0.0011], [-0.8591, -18.3293, -13.2096], [2.4257, -4.2241, -2.2154], [2.423, -4.2203, -6.6297], [-4.8561, -14.0585, -2.2145], [-2.4573, -15.464, -6.6427], [-4.0585, -15.4449, -8.84], [1.6162, -2.7945, -4.4209], [-3.2454, -16.8847, -4.425], [-1.6546, -16.8691, -8.8347], [0.8178, -1.4248, -8.8346], [-3.2525, -14.0756, -4.4239], [2.4285, -4.2198, -11.04], [2.4427, -4.2148, -15.4444], [-4.8722, -14.0563, -11.0389], [-2.426, -15.4608, -15.4639], [-4.0295, -15.4336, 0.0004], [1.6191, -2.7938, -13.241], [-3.2262, -16.8687, -13.2477], [-1.6537, -16.8906, 0.0179], [0.8573, -1.409, -0.0032], [-3.2622, -14.0768, -13.2441], [0.0317, 0.0015, -2.2317], [-0.0005, -0.0011, -6.6347], [0.0182, -22.505, -2.2253], [-4.8722, -11.245, -6.6287], [-6.486, -11.226, -8.8329], [6.4926, -11.2318, -4.4337], [-5.6504, -12.6517, -4.4271], [-4.0884, -12.6506, -8.8338], [5.6861, -9.8593, -8.8364], [-5.6846, -9.8569, -4.4266], [-0.0004, 0.0009, -11.0328], [0.0318, -0.0016, -15.4359], [-0.0025, -22.4913, -11.0366], [-4.8562, -11.2427, -15.453], [-6.4466, -11.2417, 0.003], [6.4899, -11.2297, -13.2371], [-5.6504, -12.6495, -13.2404], [-4.0477, -12.6506, -0.0001], [5.768, -9.8385, -0.0098], [-5.6876, -9.8561, -13.2467], [1.0492, -13.7157, -0.4057], [-0.1779, -14.1357, -2.4148], [-0.0097, -14.0593, -6.6414], [2.3893, -15.4243, -2.1272], [0.0298, -14.0693, -15.5156], [2.4289, -15.4591, -11.0359], [-2.4379, -9.8354, -6.6244], [0.0299, -11.232, -2.1517], [-2.4684, -9.8071, -15.443], [-0.0097, -11.2419, -11.0262], [2.4253, -18.2719, -6.6263], [-2.4529, -7.0032, -2.2181], [2.4102, -18.2408, -15.4895], [-2.4405, -7.0247, -11.0427], [2.4289, -9.8421, -6.6316], [4.9034, -11.2468, -2.2243], [2.3892, -9.8768, -15.5401], [4.8634, -11.2426, -11.0432], [-0.0087, -5.6186, -6.6279], [2.4103, -7.0603, -2.1782], [-0.0068, -5.593, -15.4425], [2.4253, -7.0294, -11.0413], [4.8634, -14.0587, -6.6245], [0.0093, -2.8051, -2.2163], [4.9034, -14.0544, -15.4433], [-0.0035, -2.8101, -11.0392], [-2.4406, -18.2765, -6.625], [-0.0068, -19.7084, -2.2251], [-2.4529, -18.298, -15.4494], [-0.0087, -19.6827, -11.0397], [-4.875, -14.0585, -6.6274], [-2.4684, -15.4941, -2.2246], [-4.8583, -14.0554, -15.4567], [-2.4379, -15.4658, -11.0432], [-0.0035, -22.4912, -6.6285], [-4.8583, -11.2458, -2.2108], [0.0093, -22.4961, -15.4513], [-4.875, -11.2427, -11.0402]]}}, {"defect": "W on Al's site and Al interstitial, which the W interstitial can turn into", "stoichiometric": {"effective formation energy, eV": {"r²SCAN": 6.25, "PBEsol": 5.8, "RPBE": 5.7}, "log10 of its share of the sites at 400 °C": {"r²SCAN": -42.1, "PBEsol": -39.1, "RPBE": -38.0}}, "0.2 at.% more Al": {"effective formation energy, eV": {"r²SCAN": 7.47, "PBEsol": 7.03, "RPBE": 6.78}, "log10 of its share of the sites at 400 °C": {"r²SCAN": -48.9, "PBEsol": -45.6, "RPBE": -43.7}}, "0.2 at.% more W": {"effective formation energy, eV": {"r²SCAN": 4.75, "PBEsol": 4.51, "RPBE": 4.31}, "log10 of its share of the sites at 400 °C": {"r²SCAN": -34.1, "PBEsol": -32.4, "RPBE": -31.0}}, "r²SCAN relaxation volume": 26.1, "in r²SCAN": {"parts": [{"part": "W on Al's site", "site's multiplicity and symmetry": "6, .2.", "neighbours": {"Al": "1 at 2.35, 1 at 2.44, 1 at 2.54, 1 at 2.60, 1 at 2.66, 1 at 2.68, 1 at 2.72", "W": "1 at 2.56"}}, {"part": "Al interstitial", "neighbours": {"Al": "1 at 2.27, 1 at 2.43, 1 at 2.47, 1 at 2.68, 1 at 2.86", "W": "1 at 2.35, 1 at 2.65, 1 at 2.70"}}], "dumbbell": "Al and Al share Al's site, 2.27 Å apart.", "the parts' distances from each other, from an antisite's lattice site": [1.66], "other atoms far off any site, with that distance": [["Al", 1.1], ["W", 0.76]]}, "structure": {"elements, in order": "Al180W37", "positions": [[0.0004, -16.864, -2.2229], [0.013, -16.8241, -6.7357], [0.0085, -14.0663, -2.1935], [2.4842, -15.4395, -6.6539], [-0.8181, -15.4497, -4.4237], [1.6309, -16.8434, -4.4386], [3.5514, -17.0447, -8.8369], [-2.5275, -13.7299, -8.3232], [1.6165, -14.0782, -4.4291], [-0.0313, -16.8817, -11.0299], [-0.0011, -16.8581, -15.4667], [0.1257, -14.0312, -11.1459], [2.4428, -15.4629, -15.4891], [0.8255, -15.4418, -0.0049], [-0.8249, -15.442, -13.2427], [1.6493, -16.8608, -13.2781], [3.2267, -16.8646, -0.0125], [-1.6113, -14.069, 0.006], [1.6452, -14.0677, -13.3194], [-2.4393, -12.6368, -2.1776], [-2.4293, -12.423, -6.2944], [-2.4267, -9.8047, -2.1752], [0.0218, -11.2434, -6.6161], [-1.6221, -11.2357, -8.773], [-3.3016, -11.1146, -4.3164], [-0.742, -12.6583, -4.3375], [0.7972, -12.7862, -8.8445], [-4.0602, -9.82, -8.8381], [-0.8232, -9.8504, -4.4016], [-2.4225, -12.6798, -10.9194], [-2.4391, -12.6464, -15.4486], [-2.4482, -9.8559, -11.0312], [-0.0023, -11.2443, -15.4561], [-1.613, -11.2177, 0.0135], [-3.2499, -11.2337, -13.2309], [-0.8112, -12.6469, -13.2499], [0.7896, -12.6444, -0.0002], [-4.0489, -9.8456, 0.0106], [-0.8292, -9.8669, -13.2422], [-4.8741, -8.4162, -2.1967], [-4.8889, -8.4034, -6.596], [2.4292, -18.2579, -2.2124], [-2.4281, -7.0045, -6.6134], [-4.0216, -7.0879, -8.8079], [1.6059, -19.6361, -4.4148], [-3.2294, -8.3839, -4.401], [-1.6365, -8.4553, -8.8305], [0.8324, -18.4531, -8.8572], [-3.268, -5.6175, -4.4102], [-4.8906, -8.4153, -11.0574], [-4.8671, -8.4232, -15.4564], [2.4089, -18.2327, -11.0208], [-2.4401, -7.0251, -15.4517], [-4.0502, -6.9998, 0.0006], [1.6153, -19.6532, -13.2557], [-3.2329, -8.4384, -13.2366], [-1.642, -8.4189, 0.0162], [0.8195, -18.2814, -0.0055], [-3.2658, -5.624, -13.2528], [2.434, -12.6507, -2.2081], [2.4207, -12.6526, -6.625], [2.4318, -9.8331, -2.2001], [4.8574, -11.2511, -6.6182], [3.223, -11.2721, -8.8329], [1.6191, -11.2225, -4.4045], [4.0792, -12.6486, -4.4131], [5.6346, -12.6535, -8.8324], [0.8143, -9.9033, -8.826], [4.0413, -9.8593, -4.4035], [2.4884, -12.6431, -11.0711], [2.4441, -12.6386, -15.4832], [2.423, -9.8598, -11.0455], [4.8743, -11.2424, -15.4681], [3.2578, -11.2207, -0.0055], [1.6062, -11.2373, -13.262], [4.0927, -12.6642, -13.2639], [5.665, -12.6453, -0.0067], [0.8197, -9.8503, 0.0062], [4.0418, -9.8702, -13.2634], [0.0019, -8.4217, -2.1989], [-0.0055, -8.4393, -6.6093], [0.0024, -5.6164, -2.2006], [2.4274, -7.055, -6.6075], [0.8289, -7.066, -8.8233], [-0.8229, -7.0069, -4.4069], [1.6378, -8.4349, -4.402], [3.2035, -8.4747, -8.8336], [-1.5178, -5.6983, -8.8261], [1.6162, -5.6446, -4.4024], [-0.0108, -8.4527, -11.0439], [-0.0031, -8.4352, -15.4544], [0.0108, -5.6427, -11.053], [2.433, -7.0308, -15.4648], [0.825, -7.0065, 0.0039], [-0.8373, -7.0155, -13.249], [1.6369, -8.4451, -13.2546], [3.224, -8.4285, -0.0003], [-1.6094, -5.6369, 0.0012], [1.6152, -5.6605, -13.2676], [-2.429, -4.2073, -2.2032], [-2.3743, -4.2089, -6.575], [4.8757, -14.0497, -2.2091], [0.0284, -2.8071, -6.6178], [-1.5732, -2.798, -8.8362], [4.0534, -15.4351, -4.4169], [-0.768, -4.2087, -4.401], [0.7729, -4.2569, -8.8367], [3.2786, -14.1225, -8.8245], [-0.8083, -1.4162, -4.4159], [-2.3514, -4.1935, -11.1189], [-2.4233, -4.2201, -15.4793], [4.9097, -14.058, -11.0571], [0.0134, -2.8058, -15.4729], [-1.6047, -2.7858, -0.0061], [4.0943, -15.4337, -13.3092], [-0.7502, -4.2148, -13.2783], [0.7941, -4.2137, -0.0006], [3.2638, -14.0721, -0.0138], [-0.7902, -1.4189, -13.2738], [4.8667, -8.4305, -2.199], [4.8442, -8.4517, -6.5949], [-2.4257, -18.2703, -2.2004], [-0.0241, -19.6721, -6.6177], [-1.6373, -19.7762, -8.8251], [4.045, -7.0175, -4.396], [-0.8063, -21.0671, -4.4109], [0.7812, -21.1136, -8.8473], [3.1971, -5.7169, -8.8271], [-0.8134, -18.2705, -4.4325], [4.845, -8.4596, -11.0652], [4.8673, -8.4336, -15.4695], [-2.4696, -18.3206, -11.0719], [0.0001, -19.6692, -15.4681], [-1.6112, -19.6558, 0.0004], [4.0375, -7.0257, -13.2685], [-0.8051, -21.0804, -13.2717], [0.7899, -21.0758, -0.0004], [3.2617, -5.636, 0.0003], [-0.8277, -18.2953, -13.254], [2.4336, -4.2068, -2.194], [2.4261, -4.2493, -6.6025], [-4.8678, -14.0448, -2.2115], [-2.4313, -15.5905, -6.5862], [-4.1878, -15.581, -8.88], [1.6323, -2.7774, -4.4205], [-3.2297, -16.8923, -4.3813], [-1.7332, -17.1712, -8.8526], [0.7669, -1.4405, -8.8305], [-3.2427, -14.0963, -4.4046], [2.4243, -4.2545, -11.0818], [2.4413, -4.217, -15.4649], [-4.8665, -14.0428, -11.0406], [-2.4347, -15.4526, -15.4545], [-4.0435, -15.4357, 0.0009], [1.6376, -2.7849, -13.2563], [-3.2204, -16.8604, -13.2539], [-1.6403, -16.861, 0.0014], [0.8263, -1.4149, -0.0046], [-3.2493, -14.0534, -13.2249], [0.0045, 0.0109, -2.2102], [0.0109, 0.0192, -6.6287], [-0.0103, -22.4814, -2.2034], [-4.8986, -11.1757, -6.6118], [-6.6289, -11.1542, -8.8655], [6.4797, -11.2196, -4.4172], [-5.6373, -12.6428, -4.4271], [-4.4342, -12.4451, -8.8852], [5.6279, -9.8653, -8.8267], [-5.7244, -9.8245, -4.3964], [0.0028, 0.0014, -11.0639], [0.0073, 0.0095, -15.4688], [-0.0216, -22.4694, -11.0675], [-4.8634, -11.2359, -15.4545], [-6.4836, -11.2169, 0.0031], [6.4914, -11.2245, -13.2605], [-5.6531, -12.6468, -13.2598], [-4.0798, -12.6404, 0.0087], [5.6891, -9.853, -0.0007], [-5.6995, -9.8389, -13.2669], [-0.7566, -14.9589, -9.0393], [-0.093, -14.0028, -6.6016], [2.4401, -15.4545, -2.2171], [0.0, -14.054, -15.4658], [2.5439, -15.4426, -11.1485], [-2.4494, -9.7746, -6.5938], [-0.0015, -11.2309, -2.1966], [-2.4357, -9.8345, -15.4514], [0.0005, -11.2721, -11.0293], [2.4367, -18.2546, -6.6461], [-2.4333, -7.0103, -2.2021], [2.4332, -18.2651, -15.4628], [-2.4607, -7.0007, -11.0244], [2.4252, -9.8454, -6.6157], [4.8692, -11.241, -2.2095], [2.4331, -9.8367, -15.4618], [4.8779, -11.2426, -11.0486], [0.0159, -5.6296, -6.6079], [2.4337, -7.0211, -2.2027], [0.0042, -5.6254, -15.4624], [2.4193, -7.055, -11.0496], [4.9032, -14.0409, -6.6106], [0.0064, -2.8048, -2.2108], [4.8815, -14.0496, -15.4762], [0.0353, -2.8105, -11.053], [-2.4632, -18.3147, -6.605], [-0.0031, -19.6718, -2.2096], [-2.4337, -18.2699, -15.4574], [-0.0256, -19.7062, -11.064], [-4.7977, -14.0428, -6.6914], [-2.4326, -15.4519, -2.2019], [-4.8633, -14.0519, -15.4624], [-2.4723, -15.4611, -10.9959], [-0.0226, -22.4691, -6.6216], [-4.8813, -11.2292, -2.1918], [-0.0009, -22.4809, -15.4653], [-4.9144, -11.1996, -11.0855], [1.3652, -15.9703, -8.9346]]}}, {"defect": "W on Al's site and Al interstitial, which the W interstitial can turn into", "stoichiometric": {"effective formation energy, eV": {"r²SCAN": 6.44, "PBEsol": 5.97, "RPBE": 5.91}, "log10 of its share of the sites at 400 °C": {"r²SCAN": -43.2, "PBEsol": -40.2, "RPBE": -39.3}}, "0.2 at.% more Al": {"effective formation energy, eV": {"r²SCAN": 7.66, "PBEsol": 7.2, "RPBE": 6.98}, "log10 of its share of the sites at 400 °C": {"r²SCAN": -50.0, "PBEsol": -46.6, "RPBE": -45.0}}, "0.2 at.% more W": {"effective formation energy, eV": {"r²SCAN": 4.93, "PBEsol": 4.69, "RPBE": 4.52}, "log10 of its share of the sites at 400 °C": {"r²SCAN": -35.3, "PBEsol": -33.4, "RPBE": -32.2}}, "r²SCAN relaxation volume": 22.2, "in r²SCAN": {"parts": [{"part": "W on Al's site", "site's multiplicity and symmetry": "2, 3.2", "neighbours": {"Al": "1 at 2.64, 1 at 2.70, 1 at 2.74, 1 at 2.76, 1 at 2.81, 2 at 2.84, 2 at 2.89, 1 at 2.92", "W": "1 at 2.81, 1 at 2.88, 1 at 2.91"}}, {"part": "Al interstitial", "neighbours": {"Al": "1 at 2.30, 1 at 2.31, 1 at 2.45, 1 at 2.48, 1 at 2.66", "W": "2 at 2.65, 1 at 2.70"}}], "dumbbell": "Al and Al share Al's site, 2.30 Å apart.", "the parts' distances from each other, from an antisite's lattice site": [2.79], "other atoms far off any site, with that distance": [["Al", 0.98], ["Al", 0.85]]}}], "run_times": ["r²SCAN relaxation of the crystal, and its stresses in each functional, in our DFT code (12 atoms): 57 s on 16 vCPUs (AMD EPYC).", "r²SCAN relaxation in our DFT code (216 atoms): 7 s on one H200.", "r²SCAN single point, with a search for lower electronic states, in our DFT code (216 atoms): 23 s on one H200.", "PBEsol single point, with a search for lower electronic states, in our DFT code (216 atoms): 15 s on one H200.", "RPBE single point, with a search for lower electronic states, in our DFT code (216 atoms): 14 s on one H200.", "r²SCAN vibrations in our DFT code, 2 runs (216 atoms): 16 s each on one H200.", "search for forms on a learned potential, 6 runs (215 to 217 atoms): 44 to 571 s each on 16 vCPUs (AMD EPYC, Intel Xeon).", "r²SCAN single points on proposed structures in our DFT code, 6 runs (215 to 217 atoms): 38 to 271 s each on 16 vCPUs (AMD EPYC).", "r²SCAN relaxation in our DFT code, 16 runs (215 to 217 atoms): 56 to 390 s each on 16 vCPUs (AMD EPYC, Intel Xeon).", "r²SCAN single point, with a search for lower electronic states, in our DFT code, 11 runs (215 to 217 atoms): 336 to 1,354 s each on 16 vCPUs (AMD EPYC, Intel Xeon).", "PBEsol single point, with a search for lower electronic states, in our DFT code, 11 runs (215 to 217 atoms): 161 to 787 s each on 16 vCPUs (AMD EPYC, Intel Xeon).", "RPBE single point, with a search for lower electronic states, in our DFT code, 11 runs (215 to 217 atoms): 170 to 1,637 s each on 16 vCPUs (AMD EPYC, Intel Xeon).", "r²SCAN vibrations, for some of the atoms, in our DFT code, 25 runs (215 to 217 atoms): 2,279 to 8,829 s each on 16 vCPUs (AMD EPYC, AMD EPYC 9755, Intel Xeon).", "r²SCAN single points on proposed structures in our DFT code (216 atoms): 7 s on one H200.", "r²SCAN vibrations, for some of the atoms, in our DFT code, 14 runs (217 atoms): 133 to 145 s each on one H100."]}